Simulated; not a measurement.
{"series": "The ideal strength of fcc Rh in shear on (1 1 1) along [1 1 -2], by pressure", "what_changes": "the hydrostatic pressure", "about": "These values are gathered from the members' own records, and the series may have further members that aren't given here. A pair of members is compared in the methods that have both. The methods disagree on it if two put it in opposite orders, each by more than any stated margin, and it's otherwise too close to tell if one is within that margin. Signs are counted likewise. A percentage is null where the mean size is within the margin. Agreement between methods doesn't show that they're right.", "quantities": [{"quantity": "the peak stress, in GPa", "methods_and_checks": [{"for": ["-2 GPa", "4 GPa", "8 GPa"], "about": "The ideal strength is the first peak of the true stress against the engineering strain, along a path that keeps the cell's periodicity and the symmetry that the load leaves. It is an upper bound for a crystal with no defects, and real ones usually fail far below it. Each functional followed its own path in VASP 6.6.1 (a patched build). Values of this sort haven't been checked against measurements."}, {"for": ["0 GPa"], "about": "The ideal strength is the first peak of the true stress against the engineering strain, along a path that keeps the cell's periodicity and the symmetry that the load leaves. It is an upper bound for a crystal with no defects, and real ones usually fail far below it. Each functional followed its own path in VASP 6.6.1 (a patched build). On the cases calculated so far, the main method missed its check against published measurements, most of them taken from abstracts or at second hand: a crystal's lowest limit in shear differed from the stress at an indenter's first pop-in by 38% (1.9 GPa) at the median of 22 crystals, and was the higher in 12, and the order was right in 83% of the pairs whose measurements differ by over 30%."}], "members": [{"member": "-2 GPa", "r2SCAN": 12.1, "PBEsol": 13.5, "RPBE": 10.9}, {"member": "0 GPa", "r2SCAN": 12.4, "PBEsol": 13.9, "RPBE": 11.2}, {"member": "4 GPa", "r2SCAN": 13.0, "PBEsol": 14.5, "RPBE": 11.9}, {"member": "8 GPa", "r2SCAN": 13.6, "PBEsol": 15.1, "RPBE": 12.5}], "agreement": {"margin": 0.2, "all methods": {"on_each_member's_sign": {"agree": 4, "disagree": 0}, "on_each_pair's_order": {"agree": 6, "disagree": 0}}, "PBEsol against r2SCAN": {"on_each_member's_sign": {"agree": 4, "disagree": 0}, "on_each_pair's_order": {"agree": 6, "disagree": 0}, "mean_difference": 1.48, "mean_absolute_difference_as_percent_of_the_mean_size": 11.5, "mean_absolute_difference_in_changes_between_members_as_percent_of_their_mean_size": 5.9}, "RPBE against r2SCAN": {"on_each_member's_sign": {"agree": 4, "disagree": 0}, "on_each_pair's_order": {"agree": 6, "disagree": 0}, "mean_difference": -1.15, "mean_absolute_difference_as_percent_of_the_mean_size": 9.0, "mean_absolute_difference_in_changes_between_members_as_percent_of_their_mean_size": 7.8}}}, {"quantity": "the strain at the peak, in per cent", "methods_and_checks": [{"for": ["-2 GPa", "4 GPa", "8 GPa"], "about": "The ideal strength is the first peak of the true stress against the engineering strain, along a path that keeps the cell's periodicity and the symmetry that the load leaves. It is an upper bound for a crystal with no defects, and real ones usually fail far below it. Each functional followed its own path in VASP 6.6.1 (a patched build). Values of this sort haven't been checked against measurements."}, {"for": ["0 GPa"], "about": "The ideal strength is the first peak of the true stress against the engineering strain, along a path that keeps the cell's periodicity and the symmetry that the load leaves. It is an upper bound for a crystal with no defects, and real ones usually fail far below it. Each functional followed its own path in VASP 6.6.1 (a patched build). On the cases calculated so far, the main method missed its check against published measurements, most of them taken from abstracts or at second hand: a crystal's lowest limit in shear differed from the stress at an indenter's first pop-in by 38% (1.9 GPa) at the median of 22 crystals, and was the higher in 12, and the order was right in 83% of the pairs whose measurements differ by over 30%."}], "members": [{"member": "-2 GPa", "r2SCAN": 14.0, "PBEsol": 15.6, "RPBE": 15.1}, {"member": "0 GPa", "r2SCAN": 14.0, "PBEsol": 15.6, "RPBE": 15.2}, {"member": "4 GPa", "r2SCAN": 14.0, "PBEsol": 15.7, "RPBE": 15.3}, {"member": "8 GPa", "r2SCAN": 14.0, "PBEsol": 15.7, "RPBE": 15.4}], "agreement": {"margin": 2.0, "all methods": {"on_each_member's_sign": {"agree": 4, "disagree": 0}, "on_each_pair's_order": {"agree": 0, "disagree": 0, "too_close_to_tell": 6}}, "PBEsol against r2SCAN": {"on_each_member's_sign": {"agree": 4, "disagree": 0}, "on_each_pair's_order": {"agree": 0, "disagree": 0, "too_close_to_tell": 6}, "mean_difference": 1.65, "mean_absolute_difference_as_percent_of_the_mean_size": 11.8, "mean_absolute_difference_in_changes_between_members_as_percent_of_their_mean_size": null}, "RPBE against r2SCAN": {"on_each_member's_sign": {"agree": 4, "disagree": 0}, "on_each_pair's_order": {"agree": 0, "disagree": 0, "too_close_to_tell": 6}, "mean_difference": 1.25, "mean_absolute_difference_as_percent_of_the_mean_size": 8.9, "mean_absolute_difference_in_changes_between_members_as_percent_of_their_mean_size": null}}}]}